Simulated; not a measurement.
{"material": "Pm-3m LuMg(110) on P3₁21 Te(10-10)", "family": "metals on semiconductors and insulators", "design": {"substrate": "Te", "film": "LuMg", "fit": 1}, "method": "One abrupt interface between two stoichiometric slabs in vacuum, at 0 K, with the film strained to the substrate. Each crystal was relaxed beforehand in r²SCAN+rVV10 in VASP. The learned potential PET-MAD ranked its faces and endings, and with D3 chose the arrangement, and but for a ferromagnet set the film's thinning and inner displacements and each slab's far face, which DFT holds as they are. r²SCAN+rVV10 in our DFT code (PAW, 480 eV, dipole correction) relaxed up to 6 Å on each side of the interface, and the same atoms of each slab alone, for up to three pairs of endings. The values are those of the pair with the highest work of separation less what its two cuts cost in the potential. Band edges are those of the unstrained bulk crystals in HSE06, plus any spin–orbit shift from r²SCAN in VASP, lined up by the atoms' potentials in each slab's middle, and followed to the interface along any field there.", "check_against_measurements": {"summary": "The barriers were compared with published measurements on 249 pairs, whatever face was measured and with a pair's two barriers related by its measured gap, and were 0.45 eV off for electrons and 0.53 for holes (root mean square), with the largest misses on wide gaps. Their differences between two substrates under one metal beat predicting none, though for electrons only narrowly without the gaps of over 5 eV, but those between two metals on one substrate didn't: they were 0.44 eV off against 0.38, though 70% of those measured at 0.2 eV or more had the right sign. The works were compared with those of 62 pairs, mostly from liquid drops on ceramics or glass and then raised by 28% (the median by which the solid metals' calculated surface energies exceed their liquids' measured surface tensions), and were 0.76 J/m² too high on average, most of all on nitrides, SiC and diamond, and their differences were worse than predicting none (1.04 against 0.54 J/m²). The dipole is unchecked. Where two metals' barriers were calculated to differ by 0.65 eV or more, the measured difference was typically a third of that, so a ranking of metals is the calculation's, and may not hold in real contacts. The 25 electron barriers that were calculated at 0.6 eV or less, with 1.5 eV or more for holes, were 0.5 eV too low on average. About a fifth of the library was added after this comparison: most of its magnets, ordered alloys and semimetals, every crystal of over 24 atoms, and those with Pr, Nd or a noble gas. Eleven electron barriers with those metals, seven of them Cr's, were then 0.77 eV off, or 0.43 without Cr on BN, which was 2.2 eV too low. Three more were stopped unfinished.", "properties": {"electron barrier": {"bar": "missed, with an error in a change of substrate of 0.63 eV, against a bar of 0.40 and 1.31 for predicting no change", "least_change_taken_as_resolved": "0.65 eV"}, "hole barrier": {"bar": "missed, with an error in a change of substrate of 0.80 eV, against a bar of 0.40 and 1.71 for predicting no change", "least_change_taken_as_resolved": "0.8 eV"}}, "failed": {"a barrier's change between two metals on one substrate": "an error of 0.44 eV, against a bar of 0.40 and 0.38 for predicting no change", "work of separation": "an error in a change of 1.04 J/m², against a bar of 0.45 and 0.54 for predicting no change"}}, "warnings": ["The 4f electrons of Lu are held in the core, as for a trivalent atom.", "Nothing tests whether the two crystals would react, or whether this interface could be grown. Other faces, endings or oxygen contents can give very different values."], "caution": "Some of these results are doubtful; see the notes after them.", "substrate": {"formula": "Te", "space_group": "P3_121", "lattice_lengths_A": [4.467, 4.467, 5.95], "face": "(10-10)", "cells_in_the_ending": 1, "outer_planes_before_relaxing": "Te, Te at 1.0 Å, Te at 2.1 Å", "hse06_gap_eV": 0.41, "spin_orbit_coupling_included": true, "bare_ionisation_energy_eV": 4.7, "bare_electron_affinity_eV": 4.29}, "film": {"formula": "LuMg", "space_group": "Pm-3m", "lattice_lengths_A": [3.71, 3.71, 3.71], "face": "(110)", "cells_in_the_ending": 1, "outer_planes_before_relaxing": "LuMg, LuMg at 2.6 Å", "bare_work_function_eV": 3.86}, "fit": "4 cells of LuMg(110) on 3 of Te(10-10), with [001] along [1-21-3], in 79.7 Å² and 94 atoms; the film is strained by +4.3% and −1.8% in the plane and −0.2% along its normal", "values": {"electron_barrier_eV": 0.44, "hole_barrier_eV": -0.03, "work_of_separation_J_per_m2": 2.47, "shortest_distance_across_A": 2.69, "interface_dipole_eV": -0.87}, "standard_errors": {"electron_barrier_eV": 0.2, "hole_barrier_eV": 0.2}, "definitions": {"electron_barrier_eV": "The substrate's conduction edge less the Fermi level.", "hole_barrier_eV": "The Fermi level less the substrate's valence edge.", "work_of_separation_J_per_m2": "The energy to part the interface into two relaxed slabs, with the film still strained.", "shortest_distance_across_A": "The shortest distance between an atom of the substrate and one of the film.", "interface_dipole_eV": "How far joining raises the film's levels against the substrate's, from where a common vacuum level puts them.", "standard_errors": "Rough allowances for tied endings, a field in a slab or charge in r²SCAN's bands. They aren't statistical, and leave out the method's own error."}, "search": ["the learned potential PET-MAD, with D3's dispersion, relaxed 32 placings, and has a work of separation of 2.59 J/m² for this one", "Te ends, before relaxing and in one cell of its face, in Te, Te at 1.0 Å, Te at 2.1 Å", "LuMg ends, before relaxing and in one cell of its face, in LuMg, LuMg at 2.6 Å"], "other_endings": [], "bonding": "shortest distance across 2.69 Å (Mg–Te, the film's atom first); contacts within 1.17 times their covalent radii and 0.7 Å of both atoms' shortest: Mg–Te 10.0 per nm² at 2.69–2.91 Å, Lu–Te 15.1 per nm² at 2.80–2.99 Å", "structure": {"cell_A": [[4.467, 5.95, 0.0], [-8.933, 5.95, 0.0], [0.0, 0.0, 48.0]], "symbols": "Te Te Te Te Te Te Te Te Te Te Te Te Te Te Te Te Te Te Te Te Te Te Te Te Te Te Te Te Te Te Te Te Te Te Te Te Te Te Te Te Te Te Te Te Te Te Te Te Te Te Te Te Te Te Lu Mg Lu Mg Lu Mg Lu Mg Lu Mg Lu Mg Lu Mg Lu Mg Lu Mg Lu Mg Lu Mg Lu Mg Lu Mg Lu Mg Lu Mg Lu Mg Lu Mg Lu Mg Lu Mg Lu Mg", "substrate_atoms": 54, "positions_from_the_learned_potential_A": [[-1.72, 5.84, 6.89], [-3.4, 7.85, 7.8], [-1.65, 9.83, 8.91], [-3.89, 5.94, 10.81], [-1.18, 7.93, 11.82], [-3.87, 9.92, 12.85], [-1.64, 5.95, 14.66], [-3.42, 7.93, 15.69], [-1.64, 9.92, 16.72], [-3.87, 5.95, 18.53], [-1.18, 7.93, 19.56], [-3.87, 9.92, 20.58], [-1.64, 5.95, 22.4], [-3.42, 7.93, 23.43], [-5.64, 4.59, 24.75], [-4.23, 6.85, 25.79], [-1.8, 6.7, 29.3], [-3.53, 10.1, 28.4], [-6.18, 5.84, 6.89], [1.07, 1.9, 7.8], [2.82, 3.88, 8.91], [-8.36, 5.94, 10.81], [-5.65, 7.93, 11.82], [0.59, 3.97, 12.85], [-6.11, 5.95, 14.66], [1.05, 1.98, 15.69], [2.83, 3.97, 16.72], [-8.34, 5.95, 18.53], [-5.65, 7.93, 19.56], [0.59, 3.97, 20.58], [-6.11, 5.95, 22.4], [1.05, 1.98, 23.43], [3.3, 4.53, 24.7], [0.2, 0.84, 25.76], [-5.86, 7.26, 28.55], [-0.03, 3.31, 28.38], [2.75, 5.84, 6.89], [1.07, 7.85, 7.8], [-1.65, 3.88, 8.91], [0.57, 5.94, 10.81], [-1.18, 1.98, 11.82], [-3.87, 3.97, 12.85], [2.83, 5.95, 14.66], [1.05, 7.93, 15.69], [-1.64, 3.97, 16.72], [0.59, 5.95, 18.53], [-1.18, 1.98, 19.56], [-3.87, 3.97, 20.58], [2.83, 5.95, 22.4], [1.05, 7.93, 23.43], [-1.19, 4.54, 24.72], [0.17, 6.81, 25.75], [2.29, 6.12, 28.5], [-4.04, 3.74, 28.76], [-1.8, 2.23, 40.89], [1.55, 2.23, 41.11], [0.44, 0.74, 38.51], [-0.68, 3.72, 38.38], [-1.8, 2.23, 35.86], [1.55, 2.23, 35.86], [0.45, 0.73, 33.26], [-0.75, 3.69, 33.13], [-1.85, 2.32, 30.27], [1.42, 2.18, 30.61], [-6.26, 5.21, 40.89], [-2.91, 5.21, 41.11], [-4.03, 3.72, 38.51], [-5.14, 6.69, 38.38], [-6.27, 5.21, 35.86], [-2.92, 5.21, 35.86], [-4.05, 3.73, 33.53], [-5.13, 6.66, 33.16], [-6.23, 5.15, 30.36], [-3.1, 5.06, 31.02], [0.44, 5.21, 40.89], [3.79, 5.21, 41.11], [2.67, 3.72, 38.51], [1.56, 6.69, 38.38], [0.43, 5.21, 35.86], [3.78, 5.21, 35.86], [2.65, 3.73, 33.24], [1.57, 6.76, 33.13], [0.44, 5.21, 30.47], [3.9, 5.28, 30.6], [-4.03, 8.18, 40.89], [-0.68, 8.18, 41.11], [-1.8, 6.69, 38.51], [-2.91, 9.67, 38.38], [-4.03, 8.18, 35.86], [-0.68, 8.18, 35.86], [-1.78, 6.69, 33.31], [-2.86, 9.67, 33.17], [-4.02, 8.22, 30.49], [-0.49, 8.34, 31.0]], "relaxed_positions_A": [[-1.72, 5.84, 6.89], [-3.4, 7.85, 7.8], [-1.65, 9.83, 8.91], [-3.89, 5.94, 10.81], [-1.18, 7.93, 11.82], [-3.87, 9.92, 12.85], [-1.64, 5.95, 14.66], [-3.42, 7.93, 15.69], [-1.64, 9.92, 16.72], [-3.87, 5.95, 18.53], [-1.18, 7.93, 19.56], [-3.87, 9.92, 20.58], [-1.64, 5.95, 22.4], [-3.42, 7.93, 23.43], [-5.74, 4.45, 24.63], [-4.1, 6.73, 25.73], [-1.8, 6.72, 29.18], [-3.56, 10.14, 28.34], [-6.18, 5.84, 6.89], [1.07, 1.9, 7.8], [2.82, 3.88, 8.91], [-8.36, 5.94, 10.81], [-5.65, 7.93, 11.82], [0.59, 3.97, 12.85], [-6.11, 5.95, 14.66], [1.05, 1.98, 15.69], [2.83, 3.97, 16.72], [-8.34, 5.95, 18.53], [-5.65, 7.93, 19.56], [0.59, 3.97, 20.58], [-6.11, 5.95, 22.4], [1.05, 1.98, 23.43], [3.21, 4.43, 24.62], [0.32, 0.72, 25.71], [-5.89, 7.31, 28.47], [-0.04, 3.3, 28.36], [2.75, 5.84, 6.89], [1.07, 7.85, 7.8], [-1.65, 3.88, 8.91], [0.57, 5.94, 10.81], [-1.18, 1.98, 11.82], [-3.87, 3.97, 12.85], [2.83, 5.95, 14.66], [1.05, 7.93, 15.69], [-1.64, 3.97, 16.72], [0.59, 5.95, 18.53], [-1.18, 1.98, 19.56], [-3.87, 3.97, 20.58], [2.83, 5.95, 22.4], [1.05, 7.93, 23.43], [-1.3, 4.4, 24.61], [0.28, 6.71, 25.69], [2.3, 6.14, 28.44], [-4.03, 3.74, 28.78], [-1.78, 2.25, 40.92], [1.57, 2.25, 41.15], [0.45, 0.75, 38.55], [-0.66, 3.73, 38.41], [-1.78, 2.24, 35.89], [1.57, 2.24, 35.89], [0.45, 0.75, 33.31], [-0.73, 3.72, 33.11], [-1.86, 2.31, 30.25], [1.46, 2.21, 30.59], [-6.25, 5.22, 40.92], [-2.89, 5.22, 41.15], [-4.01, 3.73, 38.55], [-5.12, 6.7, 38.41], [-6.25, 5.22, 35.89], [-2.9, 5.22, 35.89], [-4.01, 3.73, 33.5], [-5.11, 6.66, 33.11], [-6.21, 5.17, 30.25], [-3.05, 5.12, 30.94], [0.45, 5.22, 40.92], [3.81, 5.22, 41.15], [2.69, 3.73, 38.55], [1.58, 6.7, 38.41], [0.45, 5.22, 35.89], [3.8, 5.22, 35.89], [2.69, 3.73, 33.28], [1.55, 6.75, 33.12], [0.42, 5.24, 30.38], [3.88, 5.28, 30.58], [-4.01, 8.2, 40.92], [-0.66, 8.2, 41.15], [-1.78, 6.7, 38.55], [-2.89, 9.68, 38.41], [-4.02, 8.19, 35.89], [-0.67, 8.19, 35.89], [-1.78, 6.71, 33.29], [-2.83, 9.7, 33.12], [-4.0, 8.22, 30.39], [-0.54, 8.32, 30.94]], "largest_force_eV_per_A": 0.048}, "notes_on_the_results": {"known_limit": "The crystals have begun to react or mix, which the values include, where atoms have lost at least half of their shortest bonds to their own crystal and are bonded to the other: 2 Te of Te (from Te to Mg). Against measurements of liquid metals on crystals with a gap, this method's works of separation did worse than predicting no change. They are those of ideal, clean faces, and can be many times the measured ones, above all on diamond, SiC and nitrides. Where our DFT code holds a lanthanide's 4f shell in the core, it uses pslibrary's PAW files with an added f projector. That projector was set by agreement with VASP, so a repeat in VASP isn't wholly independent.", "warnings": ["The Fermi level has reached r²SCAN's own valence band, whose carriers hold it back, so the barriers are less sure. The edges are read just behind the relaxed atoms.", "A negative barrier's size isn't reliable, since the edges were corrected after the charge had settled, and the k-mesh misses the band's extremum. It means that there is little or no barrier, and that the other is about the gap.", "The interface has rearranged, moving an atom of Te in Te by 2.3 Å. The work includes that, and another search could end elsewhere."]}, "run_times": ["structure search with the learned potential PET-MAD and D3 (94 atoms): 168 s on 16 vCPUs (AMD EPYC).", "r²SCAN+rVV10 potentials and edges of a bulk crystal in our DFT code (3 atoms): 4 s on 16 vCPUs (AMD EPYC).", "HSE06 band edges of a bulk crystal in our DFT code (3 atoms): 7 s on 16 vCPUs (AMD EPYC).", "r²SCAN+rVV10 relaxation of a slab in our DFT code, 2 runs (40 to 94 atoms): 70 to 749 s each on 16 vCPUs (AMD EPYC).", "r²SCAN+rVV10 single point of a slab in our DFT code, 2 runs (40 to 94 atoms): 111 to 936 s each on 16 vCPUs (AMD EPYC, Intel Xeon).", "r²SCAN+rVV10 relaxation of a slab in our DFT code (54 atoms): 53 s on 16 vCPUs (AMD EPYC).", "r²SCAN+rVV10 single point of a slab in our DFT code (54 atoms): 77 s on 16 vCPUs (Intel Xeon)."]}